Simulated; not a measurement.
{"material": "P4₂/nmc ZrO₂(001) on Pbca HfO₂(010)", "family": "junctions of semiconductors and insulators", "design": {"substrate": "HfO2 Pbca", "film": "ZrO2 P4_2/nmc", "fit": 1}, "method": "One abrupt interface between two stoichiometric slabs in vacuum, at 0 K, with the film strained to the substrate. Indices are on the axes of each space group's standard setting. Each crystal was relaxed beforehand in r²SCAN+rVV10 in VASP. The learned potential PET-MAD ranked its faces and endings, and with D3 chose the arrangement, and but for magnetic metals and some other magnets set the film's thinning and inner displacements and each slab's far face, which DFT holds as they are. r²SCAN+rVV10 in our DFT code (PAW, 480 eV, dipole correction) relaxed up to 6 Å on each side of the interface, and the same atoms of each slab alone, for up to three pairs of endings. The values are those of the pair with the highest work of separation less the cost of its two cuts, which is the potential's less what the bare slabs gain in DFT. Band edges are those of the unstrained bulk crystals in HSE06, plus any spin–orbit shift from r²SCAN in VASP, lined up by the atoms' potentials in each slab's middle, and followed to the interface along any field there.", "check_against_measurements": {"summary": "The valence offsets were compared with published measurements on 103 pairs, whatever face was measured, and the conduction offsets on 40, many of them derived from measured gaps. They were 0.91 and 0.93 eV off (root mean square). Half of the valence offsets were within 0.38 eV, but 19 missed by over 1 eV, and the worst by 3.9 eV. Sorted afterwards, those with a face that is said to be made neutral by a partly filled plane, or with a warning of a field, did no better than predicting no change, and those with a gap of over 6 eV were about 1.2 eV off. The work and the dipole are unchecked. About a fifth of the library was added after this comparison: most of its magnets, ordered alloys and semimetals, every crystal of over 24 atoms, and those with Pr, Nd or a noble gas.", "properties": {"valence offset": {"bar": "missed, with a mean error in a change of 0.92 eV, against a bar of 0.35 and 1.76 for predicting no change", "least_change_taken_as_resolved": "0.95 eV"}, "conduction offset": {"bar": "missed, with a mean error in a change of 0.70 eV, against a bar of 0.35 and 1.42 for predicting no change", "least_change_taken_as_resolved": "0.95 eV"}}}, "warnings": ["Nothing tests how far the two crystals would react in time, or whether this interface could be grown. Other faces, endings or oxygen contents can give very different values."], "caution": "Some of these results are doubtful; see the notes after them.", "substrate": {"formula": "HfO2", "space_group": "Pbca", "lattice_lengths_A": [5.037, 9.968, 5.214], "face": "(010)", "cells_in_the_ending": 1, "outer_planes_before_relaxing": "O₂, Hf₂ at 0.9 Å, O₂ at 1.8 Å, O₂ at 2.3 Å", "on_the_relaxed_bare_face": "each element's outermost atom lies at a depth of 0.0 Å for O and 1.0 Å for Hf", "hse06_gap_eV": 6.01, "r2scan_rvv10_gap_without_spin_orbit_coupling_eV": 4.88, "spin_orbit_coupling_included": true, "bare_ionisation_energy_eV": 8.65, "bare_electron_affinity_eV": 2.64}, "film": {"formula": "ZrO2", "space_group": "P4_2/nmc", "lattice_lengths_A": [3.596, 3.596, 5.201], "face": "(001)", "cells_in_the_ending": 1, "outer_planes_before_relaxing": "O, Zr at 1.0 Å, O at 2.1 Å, O at 2.6 Å", "on_the_relaxed_bare_face": "each element's outermost atom lies at a depth of 0.0 Å for O and 0.9 Å for Zr", "note": "The lattice lengths are the unstrained crystal's, and the bare levels the strained film's.", "hse06_gap_eV": 5.69, "r2scan_rvv10_gap_without_spin_orbit_coupling_eV": 4.58, "spin_orbit_coupling_included": true, "bare_ionisation_energy_eV": 8.86, "bare_electron_affinity_eV": 3.17}, "fit": "2 cells of ZrO₂(001) on 1 of HfO₂(010), with [1-10] along [100], in 26.3 Å² and 90 atoms; the film is strained by +2.5% and −0.9% in the plane and +0.0% along its normal", "values": {"valence_offset_eV": -0.21, "conduction_offset_eV": -0.53, "work_of_separation_J_per_m2": 3.76, "shortest_distance_across_A": 2.0, "interface_dipole_eV": -0.0, "alignment": "staggered (type II), with the lower conduction edge in ZrO₂ and the higher valence edge in HfO₂"}, "standard_errors": {}, "definitions": {"valence_offset_eV": "The film's valence edge less the substrate's.", "conduction_offset_eV": "The film's conduction edge less the substrate's.", "work_of_separation_J_per_m2": "The energy to part the interface into two relaxed slabs, with the film still strained.", "shortest_distance_across_A": "The shortest distance between an atom of the substrate and one of the film.", "interface_dipole_eV": "How far joining raises the film's levels against the substrate's, from where a common vacuum level puts them."}, "search": ["the learned potential PET-MAD, with D3's dispersion, relaxed 32 placings, and has a work of separation of 3.71 J/m² for this one", "HfO₂ ends, before relaxing and in one cell of its face, in O₂, Hf₂ at 0.9 Å, O₂ at 1.8 Å, O₂ at 2.3 Å", "ZrO₂ ends, before relaxing and in one cell of its face, in O, Zr at 1.0 Å, O at 2.1 Å, O at 2.6 Å"], "other_endings": [], "bonding": "shortest distance across 2.00 Å (O–Hf, the film's atom first); contacts within 1.17 times their covalent radii and 0.7 Å of both atoms' shortest: O–Hf 7.6 per nm² at 2.00–2.03 Å, Zr–O 7.6 per nm² at 2.02–2.08 Å", "structure": {"cell_A": [[5.037, 0.0, 0.0], [0.0, 5.214, 0.0], [0.0, 0.0, 51.2]], "symbols": "O O Hf Hf O O O O Hf Hf O O O O Hf Hf O O O O Hf Hf O O O O Hf Hf O O O O Hf Hf O O O O Hf Hf O O O O Hf Hf O O O Zr O O Zr O O Zr O O Zr O O Zr O O Zr O O Zr O O Zr O O Zr O O Zr O O Zr O O Zr O O Zr O O Zr O", "substrate_atoms": 48, "positions_from_the_learned_potential_A": [[4.57, 4.41, 6.89], [2.06, 3.42, 6.89], [3.69, 2.94, 7.9], [1.17, 4.88, 7.9], [2.49, 1.2, 8.71], [5.0, 1.41, 8.71], [2.56, 3.92, 9.32], [0.04, 3.9, 9.32], [1.27, 2.38, 10.15], [3.79, 0.23, 10.15], [0.63, 0.66, 11.1], [3.15, 1.95, 11.1], [3.17, 4.57, 11.91], [0.65, 3.25, 11.91], [3.81, 2.79, 12.85], [1.29, 5.03, 12.85], [5.02, 1.24, 13.77], [2.51, 1.36, 13.77], [0.01, 3.97, 14.24], [2.53, 3.85, 14.24], [1.23, 2.42, 15.15], [3.75, 0.18, 15.15], [1.86, 0.64, 16.08], [4.37, 1.96, 16.08], [4.37, 4.57, 16.9], [1.86, 3.25, 16.9], [3.75, 2.79, 17.84], [1.23, 5.03, 17.84], [2.53, 1.24, 18.75], [0.01, 1.36, 18.75], [2.51, 3.97, 19.22], [5.02, 3.85, 19.22], [1.29, 2.42, 20.13], [3.81, 0.18, 20.13], [0.65, 0.65, 21.08], [3.16, 1.95, 21.08], [3.17, 4.56, 21.88], [0.65, 3.26, 21.88], [3.81, 2.79, 22.83], [1.29, 5.03, 22.83], [5.03, 1.24, 23.76], [2.51, 1.36, 23.77], [0.02, 3.96, 24.2], [2.53, 3.86, 24.21], [1.23, 2.44, 25.15], [3.76, 0.18, 25.14], [1.95, 0.7, 26.15], [4.44, 1.91, 26.12], [5.0, 1.42, 44.31], [1.22, 0.12, 43.38], [2.48, 1.42, 42.46], [5.0, 1.42, 41.7], [1.21, 2.74, 40.74], [2.48, 1.45, 39.75], [5.0, 1.45, 39.12], [1.21, 0.14, 38.13], [2.47, 1.44, 37.1], [4.99, 1.44, 36.56], [1.21, 2.74, 35.53], [2.48, 1.44, 34.5], [5.0, 1.44, 33.96], [1.21, 0.14, 32.93], [2.54, 1.32, 31.84], [5.01, 1.54, 31.4], [1.26, 2.7, 30.34], [2.45, 1.53, 29.16], [4.91, 1.25, 28.82], [1.14, 5.14, 27.83], [1.84, 3.24, 26.89], [2.48, 4.03, 44.31], [3.74, 2.72, 43.38], [5.0, 4.02, 42.46], [2.48, 4.03, 41.7], [3.72, 0.13, 40.74], [5.0, 4.05, 39.75], [2.48, 4.06, 39.12], [3.73, 2.74, 38.13], [4.99, 4.05, 37.1], [2.48, 4.05, 36.56], [3.73, 0.14, 35.53], [5.0, 4.05, 34.5], [2.48, 4.05, 33.96], [3.73, 2.74, 32.93], [4.91, 4.18, 31.9], [2.45, 3.93, 31.46], [3.73, 0.13, 30.37], [4.97, 3.86, 29.29], [2.52, 4.21, 29.02], [3.7, 2.79, 27.86], [4.42, 4.51, 26.84]], "relaxed_positions_A": [[4.57, 4.41, 6.89], [2.06, 3.42, 6.89], [3.69, 2.94, 7.9], [1.17, 4.88, 7.9], [2.49, 1.2, 8.71], [5.0, 1.41, 8.71], [2.56, 3.92, 9.32], [0.04, 3.9, 9.32], [1.27, 2.38, 10.15], [3.79, 0.23, 10.15], [0.63, 0.66, 11.1], [3.15, 1.95, 11.1], [3.17, 4.57, 11.91], [0.65, 3.25, 11.91], [3.81, 2.79, 12.85], [1.29, 5.03, 12.85], [5.02, 1.24, 13.77], [2.51, 1.36, 13.77], [0.01, 3.97, 14.24], [2.53, 3.85, 14.24], [1.23, 2.42, 15.15], [3.75, 0.18, 15.15], [1.86, 0.64, 16.08], [4.37, 1.96, 16.08], [4.37, 4.57, 16.9], [1.86, 3.25, 16.9], [3.75, 2.79, 17.84], [1.23, 5.03, 17.84], [2.53, 1.24, 18.75], [0.01, 1.36, 18.75], [2.51, 3.97, 19.22], [5.02, 3.85, 19.22], [1.29, 2.42, 20.13], [3.81, 0.18, 20.13], [0.66, 0.65, 21.07], [3.18, 1.96, 21.08], [3.18, 4.57, 21.89], [0.66, 3.25, 21.88], [3.81, 2.79, 22.83], [1.29, 5.03, 22.82], [5.03, 1.24, 23.75], [2.51, 1.36, 23.76], [0.02, 3.97, 24.2], [2.54, 3.86, 24.21], [1.24, 2.45, 25.15], [3.77, 0.18, 25.13], [1.95, 0.69, 26.14], [4.43, 1.92, 26.11], [5.01, 1.42, 44.3], [1.23, 0.12, 43.37], [2.5, 1.42, 42.45], [5.01, 1.42, 41.69], [1.22, 2.74, 40.74], [2.49, 1.45, 39.75], [5.01, 1.45, 39.12], [1.22, 0.14, 38.12], [2.49, 1.44, 37.1], [5.0, 1.44, 36.55], [1.22, 2.74, 35.52], [2.49, 1.44, 34.5], [5.01, 1.44, 33.95], [1.22, 0.14, 32.92], [2.54, 1.34, 31.83], [5.02, 1.52, 31.4], [1.27, 2.71, 30.34], [2.45, 1.52, 29.16], [4.92, 1.26, 28.82], [1.13, 5.14, 27.82], [1.84, 3.24, 26.88], [2.49, 4.03, 44.3], [3.75, 2.72, 43.37], [5.01, 4.02, 42.45], [2.49, 4.03, 41.69], [3.74, 0.13, 40.74], [5.01, 4.05, 39.75], [2.5, 4.06, 39.12], [3.74, 2.74, 38.12], [5.0, 4.05, 37.1], [2.49, 4.05, 36.55], [3.74, 0.14, 35.52], [5.01, 4.05, 34.5], [2.49, 4.05, 33.95], [3.74, 2.74, 32.92], [4.94, 4.16, 31.88], [2.47, 3.94, 31.46], [3.74, 0.13, 30.35], [4.96, 3.86, 29.28], [2.5, 4.21, 29.02], [3.69, 2.78, 27.86], [4.41, 4.5, 26.84]], "largest_force_eV_per_A": 0.013}, "notes_on_the_results": {"warnings": ["The joined cell has rearranged, moving an atom of O in ZrO₂ by 1.9 Å, and another search could end elsewhere."]}, "run_times": ["structure search with the learned potential PET-MAD and D3 (90 atoms): 252 s on 16 vCPUs (AMD EPYC).", "r²SCAN+rVV10 potentials and edges of a bulk crystal in our DFT code, 2 runs (6 to 24 atoms): 4 to 12 s each on 16 vCPUs (AMD EPYC, Intel Xeon).", "HSE06 band edges of a bulk crystal in our DFT code (24 atoms): 25 s on 60 vCPUs (AMD EPYC).", "HSE06 band edges of a bulk crystal in our DFT code (6 atoms): 6 s on 16 vCPUs (AMD EPYC).", "r²SCAN+rVV10 relaxation of a slab in our DFT code, 3 runs (42 to 90 atoms): 43 to 280 s each on 16 vCPUs (AMD EPYC).", "r²SCAN+rVV10 single point of a slab in our DFT code, 3 runs (42 to 90 atoms): 12 to 84 s each on 16 vCPUs (AMD EPYC)."]}